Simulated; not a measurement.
{"material": "R-3m Ba₃V₂O₈(0001) on R-3c Al₂O₃(0001)", "family": "junctions of semiconductors and insulators", "design": {"substrate": "Al2O3", "film": "Ba3V2O8", "fit": 1}, "method": "One abrupt interface between two stoichiometric slabs in vacuum, at 0 K, with the film strained to the substrate. Indices are on the axes of each space group's standard setting. Each crystal was relaxed beforehand in r²SCAN+rVV10 in VASP. The learned potential PET-MAD ranked its faces and endings, and with D3 chose the arrangement, and but for magnetic metals and some other magnets set the film's thinning and inner displacements and each slab's far face, which DFT holds as they are. r²SCAN+rVV10 in our DFT code (PAW, 480 eV, dipole correction) relaxed up to 6 Å on each side of the interface, and the same atoms of each slab alone, for up to three pairs of endings. The values are those of the pair with the highest work of separation less the cost of its two cuts, which is the potential's less what the bare slabs gain in DFT. Band edges are those of the unstrained bulk crystals in HSE06, plus any spin–orbit shift from r²SCAN in VASP, lined up by the atoms' potentials in each slab's middle, and followed to the interface along any field there.", "check_against_measurements": {"summary": "The valence offsets were compared with published measurements on 103 pairs, whatever face was measured, and the conduction offsets on 40, many of them derived from measured gaps. They were 0.91 and 0.93 eV off (root mean square). Half of the valence offsets were within 0.38 eV, but 19 missed by over 1 eV, and the worst by 3.9 eV. Sorted afterwards, those with a face that is said to be made neutral by a partly filled plane, or with a warning of a field, did no better than predicting no change, and those with a gap of over 6 eV were about 1.2 eV off. The work and the dipole are unchecked. About a fifth of the library was added after this comparison: most of its magnets, ordered alloys and semimetals, every crystal of over 24 atoms, and those with Pr, Nd or a noble gas.", "properties": {"valence offset": {"bar": "missed, with a mean error in a change of 0.92 eV, against a bar of 0.35 and 1.76 for predicting no change", "least_change_taken_as_resolved": "0.95 eV"}, "conduction offset": {"bar": "missed, with a mean error in a change of 0.70 eV, against a bar of 0.35 and 1.42 for predicting no change", "least_change_taken_as_resolved": "0.95 eV"}}}, "known_limit": "Our DFT code often warns that a k-mesh, which is shifted off Γ, lacks the crystal's symmetry. For 107 bulk crystals with that warning, the HSE06 gaps were within 0.1 eV of VASP's. Its effect on the slabs is untested.", "warnings": ["Nothing tests how far the two crystals would react in time, or whether this interface could be grown. Other faces, endings or oxygen contents can give very different values."], "caution": "Some of these results are doubtful; see the notes after them.", "substrate": {"formula": "Al2O3", "space_group": "R-3c", "lattice_lengths_A": [4.749, 4.749, 12.952], "face": "(0001)", "cells_in_the_ending": 1, "outer_planes_before_relaxing": "Al, O₃ at 0.8 Å, Al at 1.7 Å, Al at 2.2 Å", "on_the_relaxed_bare_face": "each element's outermost atom lies at a depth of 0.0 Å for Al and 0.2 Å for O", "hse06_gap_eV": 8.2, "r2scan_rvv10_gap_without_spin_orbit_coupling_eV": 7.18, "spin_orbit_coupling_included": false, "bare_ionisation_energy_eV": 7.6, "bare_electron_affinity_eV": -0.59}, "film": {"formula": "Ba3V2O8", "space_group": "R-3m", "lattice_lengths_A": [5.751, 5.751, 21.286], "face": "(0001)", "cells_in_the_ending": 1, "outer_planes_before_relaxing": "Ba, O₃ at 0.6 Å, V at 1.2 Å, BaO₂ at 2.7 Å", "on_the_relaxed_bare_face": "each element's outermost atom lies at a depth of 0.0 Å for Ba, 0.5 Å for O and 1.1 Å for V", "note": "The lattice lengths are the unstrained crystal's, and the bare levels the strained film's.", "hse06_gap_eV": 5.34, "r2scan_rvv10_gap_without_spin_orbit_coupling_eV": 4.16, "spin_orbit_coupling_included": true, "bare_ionisation_energy_eV": 5.11, "bare_electron_affinity_eV": -0.24}, "fit": "3 cells of Ba₃V₂O₈(0001) on 4 of Al₂O₃(0001), with [10-10] along [1-210], in 78.1 Å² and 277 atoms; the film is strained by −4.6% and −4.6% in the plane and +3.9% along its normal", "values": {"valence_offset_eV": 0.02, "conduction_offset_eV": -2.84, "work_of_separation_J_per_m2": 1.71, "shortest_distance_across_A": 1.83, "interface_dipole_eV": -2.48, "alignment": "between types I and II, as the two valence edges are nearly level"}, "standard_errors": {}, "definitions": {"valence_offset_eV": "The film's valence edge less the substrate's.", "conduction_offset_eV": "The film's conduction edge less the substrate's.", "work_of_separation_J_per_m2": "The energy to part the interface into two relaxed slabs, with the film still strained.", "shortest_distance_across_A": "The shortest distance between an atom of the substrate and one of the film.", "interface_dipole_eV": "How far joining raises the film's levels against the substrate's, from where a common vacuum level puts them."}, "search": ["the learned potential PET-MAD, with D3's dispersion, relaxed 32 placings, and has a work of separation of 1.78 J/m² for this one", "Al₂O₃ ends, before relaxing and in one cell of its face, in Al, O₃ at 0.8 Å, Al at 1.7 Å, Al at 2.2 Å", "Ba₃V₂O₈ ends, before relaxing and in one cell of its face, in Ba, O₃ at 0.6 Å, V at 1.2 Å, BaO₂ at 2.7 Å"], "other_endings": [], "bonding": "shortest distance across 1.83 Å (O–Al, the film's atom first); contacts within 1.17 times their covalent radii and 0.7 Å of both atoms' shortest: O–Al 3.8 per nm² at 1.83 Å, Ba–O 11.5 per nm² at 2.74–2.81 Å, Ba–Al 2.6 per nm² at 3.02–3.30 Å", "structure": {"cell_A": [[9.498, 0.0, 0.0], [-4.749, 8.226, 0.0], [0.0, 0.0, 51.2]], "symbols": "Al O O O Al Al O O O Al Al O O O Al Al O O O Al Al O O O Al Al O O O Al Al O O O Al Al O O O Al Al O O O Al Al O O O Al Al O O O Al Al O O O Al Al O O O Al Al O O O Al Al O O O Al Al O O O Al Al O O O Al Al O O O Al Al O O O Al Al O O O Al Al O O O Al Al O O O Al Al O O O Al Al O O O Al Al O O O Al Al O O O Al Al O O O Al Al O O O Al Al O O O Al Al O O O Al Al O O O Al Al O O O Al Ba O O O V O Ba O V O O O Ba Ba O O O V O Ba O V O O O Ba Ba O O O V O Ba O V O O O Ba Ba O O O V O Ba O V O O O Ba Ba O O O V O Ba O V O O O Ba Ba O O O V O Ba O V O O O Ba Ba O O O V O Ba O V O O O Ba Ba O O O V O Ba O V O O O Ba Ba O O O V O Ba O V O O O Ba", "substrate_atoms": 160, "positions_from_the_learned_potential_A": [[0.0, 2.74, 6.65], [0.8, 1.27, 6.84], [0.87, 4.17, 6.84], [3.07, 2.78, 6.84], [2.37, 1.37, 7.73], [7.12, 4.11, 7.99], [1.64, 0.09, 8.99], [3.85, 1.37, 8.99], [1.63, 2.65, 8.99], [0.0, 2.74, 9.87], [2.37, 1.37, 10.32], [0.73, 4.0, 11.17], [-1.45, 2.74, 11.17], [0.73, 1.48, 11.17], [2.37, 4.11, 12.01], [0.0, 2.74, 12.49], [1.65, 2.85, 13.33], [-0.92, 4.11, 13.33], [4.02, 1.26, 13.33], [2.37, 1.37, 14.17], [0.0, 0.0, 14.65], [3.1, 2.63, 15.49], [0.92, 1.37, 15.49], [3.1, 0.11, 15.49], [-0.0, 2.74, 16.32], [2.37, 1.37, 16.81], [-0.73, 1.48, 17.64], [1.45, 2.74, 17.64], [-0.73, 4.0, 17.64], [2.35, 4.08, 18.52], [-0.01, 2.74, 19.0], [0.73, 1.25, 19.82], [0.9, 4.11, 19.83], [3.09, 2.86, 19.82], [2.38, 1.37, 20.82], [0.04, 0.01, 21.16], [1.62, 0.08, 22.01], [3.87, 1.36, 22.01], [1.63, 2.67, 22.01], [-0.02, 2.73, 22.57], [-2.37, 6.86, 6.65], [-1.57, 5.38, 6.84], [3.25, 0.06, 6.84], [0.7, 6.89, 6.84], [0.0, 5.48, 7.73], [4.75, 8.23, 7.99], [-0.74, 4.2, 8.99], [1.48, 5.48, 8.99], [-0.74, 6.76, 8.99], [-2.37, 6.85, 9.87], [-0.0, 5.48, 10.32], [-1.65, 8.11, 11.17], [-3.83, 6.85, 11.17], [-1.65, 5.6, 11.17], [-0.0, 8.23, 12.01], [-2.37, 6.85, 12.49], [-0.73, 6.97, 13.33], [-3.29, 8.23, 13.33], [1.65, 5.37, 13.33], [-0.0, 5.48, 14.17], [-2.37, 4.11, 14.65], [0.73, 6.74, 15.49], [-1.45, 5.48, 15.49], [0.73, 4.22, 15.49], [-2.37, 6.85, 16.32], [0.0, 5.48, 16.81], [-3.1, 5.6, 17.64], [-0.92, 6.85, 17.64], [-3.1, 8.11, 17.64], [4.74, 0.03, 18.52], [-2.36, 6.85, 19.0], [-1.61, 5.37, 19.81], [3.3, 0.01, 19.82], [0.84, 6.93, 19.87], [-0.03, 5.45, 20.9], [-2.37, 4.11, 21.06], [-0.82, 4.17, 22.01], [1.53, 5.47, 21.93], [-0.73, 6.82, 21.94], [-2.35, 6.84, 22.56], [4.75, 2.74, 6.65], [5.55, 1.27, 6.84], [5.62, 4.17, 6.84], [7.82, 2.78, 6.84], [7.12, 1.37, 7.73], [2.37, 4.11, 7.99], [6.39, 0.09, 8.99], [8.6, 1.37, 8.99], [6.38, 2.65, 8.99], [4.75, 2.74, 9.87], [7.12, 1.37, 10.32], [5.48, 4.0, 11.17], [3.29, 2.74, 11.17], [5.48, 1.48, 11.17], [7.12, 4.11, 12.01], [4.75, 2.74, 12.49], [6.4, 2.85, 13.33], [3.83, 4.11, 13.33], [8.77, 1.26, 13.33], [7.12, 1.37, 14.17], [4.75, 0.0, 14.65], [7.85, 2.63, 15.49], [5.67, 1.37, 15.49], [7.85, 0.11, 15.49], [4.75, 2.74, 16.32], [7.12, 1.37, 16.81], [4.02, 1.48, 17.64], [6.2, 2.74, 17.64], [4.02, 4.0, 17.64], [7.12, 4.11, 18.49], [4.75, 2.76, 19.0], [5.48, 1.28, 19.83], [5.65, 4.14, 19.81], [7.83, 2.83, 19.81], [7.11, 1.41, 20.9], [4.73, 0.03, 21.16], [6.35, 0.05, 21.93], [8.65, 1.34, 21.94], [6.4, 2.74, 22.01], [4.75, 2.77, 22.56], [2.38, 6.86, 6.65], [3.18, 5.38, 6.84], [8.0, 0.06, 6.84], [5.45, 6.89, 6.84], [4.75, 5.48, 7.73], [0.0, 8.23, 7.99], [4.01, 4.2, 8.99], [6.23, 5.48, 8.99], [4.01, 6.76, 8.99], [2.37, 6.85, 9.87], [4.75, 5.48, 10.32], [3.1, 8.11, 11.17], [0.92, 6.85, 11.17], [3.1, 5.6, 11.17], [4.75, 8.23, 12.01], [2.37, 6.85, 12.49], [4.02, 6.97, 13.33], [1.45, 8.23, 13.33], [6.4, 5.37, 13.33], [4.75, 5.48, 14.17], [2.37, 4.11, 14.65], [5.48, 6.74, 15.49], [3.29, 5.48, 15.49], [5.48, 4.22, 15.49], [2.37, 6.85, 16.32], [4.75, 5.48, 16.81], [1.65, 5.6, 17.64], [3.83, 6.85, 17.64], [1.65, 8.11, 17.64], [-4.72, 8.22, 18.52], [2.37, 6.86, 18.8], [3.08, 5.49, 19.87], [3.2, 8.15, 19.87], [-4.01, 6.95, 19.83], [4.79, 5.48, 20.9], [2.36, 4.08, 21.16], [3.96, 4.18, 21.94], [6.3, 5.43, 22.01], [3.99, 6.82, 21.93], [2.37, 6.86, 21.22], [0.79, 4.12, 44.55], [3.19, 2.75, 44.03], [3.16, 5.46, 44.03], [5.52, 4.13, 44.03], [3.96, 4.12, 43.39], [5.54, 6.86, 41.99], [2.38, 6.85, 41.86], [3.95, 4.12, 41.67], [5.54, 1.37, 40.27], [1.53, 5.5, 39.63], [6.37, 0.04, 39.63], [3.98, 6.8, 39.63], [3.96, 4.11, 39.03], [2.38, 6.85, 37.31], [4.81, 5.48, 36.72], [4.71, 2.7, 36.72], [2.36, 4.17, 36.72], [5.54, 1.37, 36.06], [2.38, 6.85, 34.63], [3.96, 4.11, 34.49], [0.79, 4.11, 34.35], [2.38, 6.86, 32.91], [7.86, 0.01, 32.26], [3.2, 5.53, 32.26], [0.81, 6.8, 32.26], [-3.96, 6.85, 31.66], [3.96, 4.11, 29.94], [1.64, 5.48, 29.35], [1.55, 8.18, 29.35], [3.94, 6.91, 29.35], [2.38, 6.86, 28.71], [4.11, 3.82, 27.16], [-3.94, 6.87, 27.15], [2.37, 6.86, 27.01], [3.98, 4.07, 25.48], [4.72, 5.49, 25.06], [4.7, 2.83, 24.38], [2.38, 4.14, 25.04], [2.37, 6.86, 24.27], [-3.96, 6.86, 44.55], [-1.56, 5.49, 44.03], [-1.59, 8.2, 44.03], [0.78, 6.87, 44.03], [-0.79, 6.86, 43.39], [5.54, 1.37, 41.99], [2.38, 1.37, 41.86], [-0.8, 6.86, 41.67], [0.79, 4.11, 40.27], [1.53, 0.01, 39.63], [1.62, 2.79, 39.63], [3.98, 1.32, 39.63], [-0.79, 6.85, 39.03], [2.38, 1.37, 37.31], [0.06, 8.22, 36.72], [-0.04, 5.44, 36.72], [-2.39, 6.91, 36.72], [0.79, 4.11, 36.06], [2.38, 1.37, 34.63], [-0.79, 6.85, 34.49], [-3.96, 6.85, 34.35], [2.38, 1.37, 32.91], [3.11, 2.75, 32.26], [3.2, 0.04, 32.26], [0.81, 1.32, 32.26], [5.54, 1.37, 31.66], [-0.79, 6.85, 29.94], [-3.11, 8.22, 29.35], [1.55, 2.7, 29.35], [3.94, 1.43, 29.35], [2.38, 1.37, 28.71], [-1.11, 6.87, 27.16], [5.52, 1.37, 27.15], [2.38, 1.37, 26.99], [-0.84, 6.86, 25.47], [0.02, 8.21, 25.03], [0.02, 5.5, 25.05], [-2.28, 6.85, 24.38], [2.37, 1.37, 24.34], [5.54, 1.37, 44.55], [7.94, 0.01, 44.03], [7.91, 2.72, 44.03], [0.78, 1.39, 44.03], [-0.79, 1.37, 43.39], [0.79, 4.11, 41.99], [-2.37, 4.11, 41.86], [8.7, 1.38, 41.67], [-3.96, 6.86, 40.27], [6.28, 2.75, 39.63], [-3.13, 5.53, 39.63], [-0.77, 4.06, 39.63], [-0.79, 1.37, 39.03], [-2.37, 4.11, 37.31], [0.06, 2.73, 36.72], [4.71, 8.18, 36.72], [7.1, 1.43, 36.72], [-3.96, 6.86, 36.06], [-2.37, 4.11, 34.63], [-0.79, 1.37, 34.49], [5.54, 1.37, 34.35], [-2.37, 4.11, 32.91], [-1.64, 5.5, 32.26], [-1.54, 2.79, 32.26], [5.56, 4.06, 32.26], [0.79, 4.11, 31.66], [-0.79, 1.37, 29.94], [6.39, 2.73, 29.35], [6.3, 5.44, 29.35], [-0.81, 4.17, 29.35], [-2.37, 4.11, 28.71], [-0.61, 1.64, 27.16], [0.79, 4.1, 27.15], [-2.37, 4.11, 26.99], [-0.77, 1.41, 25.47], [-0.05, 2.66, 24.38], [4.72, 8.22, 25.03], [7.13, 1.35, 25.06], [7.12, 4.11, 24.38]], "relaxed_positions_A": [[0.0, 2.74, 6.65], [0.8, 1.27, 6.84], [0.87, 4.17, 6.84], [3.07, 2.78, 6.84], [2.37, 1.37, 7.73], [7.12, 4.11, 7.99], [1.64, 0.09, 8.99], [3.85, 1.37, 8.99], [1.63, 2.65, 8.99], [0.0, 2.74, 9.87], [2.37, 1.37, 10.32], [0.73, 4.0, 11.17], [-1.45, 2.74, 11.17], [0.73, 1.48, 11.17], [2.37, 4.11, 12.01], [0.0, 2.74, 12.49], [1.65, 2.85, 13.33], [-0.92, 4.11, 13.33], [4.02, 1.26, 13.33], [2.37, 1.37, 14.17], [0.0, 0.0, 14.65], [3.1, 2.63, 15.49], [0.92, 1.37, 15.49], [3.1, 0.11, 15.49], [0.0, 2.74, 16.32], [2.37, 1.37, 16.81], [-0.73, 1.48, 17.64], [1.45, 2.74, 17.64], [-0.73, 4.0, 17.64], [2.35, 4.08, 18.51], [-0.01, 2.74, 18.99], [0.73, 1.25, 19.82], [0.9, 4.11, 19.83], [3.09, 2.86, 19.82], [2.37, 1.37, 20.8], [0.04, 0.0, 21.15], [1.62, 0.08, 22.01], [3.87, 1.36, 22.01], [1.64, 2.67, 22.01], [-0.02, 2.73, 22.55], [-2.37, 6.86, 6.65], [-1.57, 5.38, 6.84], [3.25, 0.06, 6.84], [0.7, 6.89, 6.84], [0.0, 5.48, 7.73], [4.75, 8.23, 7.99], [-0.74, 4.2, 8.99], [1.48, 5.48, 8.99], [-0.74, 6.76, 8.99], [-2.37, 6.85, 9.87], [-0.0, 5.48, 10.32], [-1.65, 8.11, 11.17], [-3.83, 6.85, 11.17], [-1.65, 5.6, 11.17], [0.0, 8.23, 12.01], [-2.37, 6.85, 12.49], [-0.73, 6.97, 13.33], [-3.29, 8.23, 13.33], [1.65, 5.37, 13.33], [0.0, 5.48, 14.17], [-2.37, 4.11, 14.65], [0.73, 6.74, 15.49], [-1.45, 5.48, 15.49], [0.73, 4.22, 15.49], [-2.37, 6.85, 16.32], [0.0, 5.48, 16.81], [-3.1, 5.6, 17.64], [-0.92, 6.85, 17.64], [-3.1, 8.11, 17.64], [4.73, 0.03, 18.51], [-2.37, 6.84, 18.99], [-1.61, 5.37, 19.82], [3.3, 0.01, 19.82], [0.84, 6.92, 19.87], [-0.03, 5.45, 20.9], [-2.37, 4.11, 21.04], [-0.83, 4.17, 22.02], [1.53, 5.47, 21.93], [-0.74, 6.82, 21.95], [-2.36, 6.84, 22.55], [4.75, 2.74, 6.65], [5.55, 1.27, 6.84], [5.62, 4.17, 6.84], [7.82, 2.78, 6.84], [7.12, 1.37, 7.73], [2.37, 4.11, 7.99], [6.39, 0.09, 8.99], [8.6, 1.37, 8.99], [6.38, 2.65, 8.99], [4.75, 2.74, 9.87], [7.12, 1.37, 10.32], [5.48, 4.0, 11.17], [3.29, 2.74, 11.17], [5.48, 1.48, 11.17], [7.12, 4.11, 12.01], [4.75, 2.74, 12.49], [6.4, 2.85, 13.33], [3.83, 4.11, 13.33], [8.77, 1.26, 13.33], [7.12, 1.37, 14.17], [4.75, 0.0, 14.65], [7.85, 2.63, 15.49], [5.67, 1.37, 15.49], [7.85, 0.11, 15.49], [4.75, 2.74, 16.32], [7.12, 1.37, 16.81], [4.02, 1.48, 17.64], [6.2, 2.74, 17.64], [4.02, 4.0, 17.64], [7.12, 4.11, 18.48], [4.75, 2.76, 18.99], [5.48, 1.28, 19.83], [5.65, 4.14, 19.82], [7.83, 2.83, 19.82], [7.11, 1.41, 20.9], [4.73, 0.03, 21.15], [6.35, 0.05, 21.93], [8.65, 1.34, 21.95], [6.4, 2.74, 22.02], [4.75, 2.76, 22.55], [2.38, 6.86, 6.65], [3.18, 5.38, 6.84], [8.0, 0.06, 6.84], [5.45, 6.89, 6.84], [4.75, 5.48, 7.73], [0.0, 8.23, 7.99], [4.01, 4.2, 8.99], [6.23, 5.48, 8.99], [4.01, 6.76, 8.99], [2.37, 6.85, 9.87], [4.75, 5.48, 10.32], [3.1, 8.11, 11.17], [0.92, 6.85, 11.17], [3.1, 5.6, 11.17], [4.75, 8.23, 12.01], [2.37, 6.85, 12.49], [4.02, 6.97, 13.33], [1.45, 8.23, 13.33], [6.4, 5.37, 13.33], [4.75, 5.48, 14.17], [2.37, 4.11, 14.65], [5.48, 6.74, 15.49], [3.29, 5.48, 15.49], [5.48, 4.22, 15.49], [2.37, 6.85, 16.32], [4.75, 5.48, 16.81], [1.65, 5.6, 17.64], [3.83, 6.85, 17.64], [1.65, 8.11, 17.64], [-4.71, 8.22, 18.51], [2.37, 6.85, 18.79], [3.08, 5.49, 19.87], [3.2, 8.15, 19.87], [-4.01, 6.95, 19.83], [4.79, 5.48, 20.9], [2.36, 4.08, 21.15], [3.96, 4.18, 21.95], [6.3, 5.42, 22.02], [3.99, 6.81, 21.93], [2.37, 6.85, 21.21], [0.79, 4.11, 44.53], [3.19, 2.75, 44.01], [3.16, 5.46, 44.01], [5.52, 4.13, 44.01], [3.96, 4.12, 43.37], [5.54, 6.85, 41.97], [2.38, 6.85, 41.85], [3.95, 4.12, 41.65], [5.54, 1.37, 40.25], [1.53, 5.49, 39.61], [6.37, 0.04, 39.61], [3.98, 6.8, 39.61], [3.96, 4.11, 39.01], [2.38, 6.85, 37.3], [4.81, 5.47, 36.7], [4.71, 2.7, 36.7], [2.36, 4.17, 36.7], [5.54, 1.37, 36.05], [2.38, 6.85, 34.61], [3.96, 4.11, 34.47], [0.79, 4.11, 34.33], [2.38, 6.85, 32.89], [7.86, 0.01, 32.24], [3.2, 5.53, 32.24], [0.81, 6.8, 32.24], [-3.96, 6.85, 31.64], [3.96, 4.11, 29.93], [1.64, 5.47, 29.33], [1.55, 8.18, 29.33], [3.94, 6.91, 29.33], [2.37, 6.86, 28.69], [4.1, 3.84, 27.16], [-3.94, 6.87, 27.11], [2.38, 6.86, 27.0], [3.98, 4.07, 25.46], [4.72, 5.5, 25.05], [4.71, 2.82, 24.39], [2.38, 4.14, 25.02], [2.38, 6.85, 24.23], [-3.96, 6.86, 44.53], [-1.56, 5.49, 44.01], [-1.59, 8.2, 44.01], [0.78, 6.87, 44.01], [-0.79, 6.86, 43.37], [5.54, 1.37, 41.97], [2.38, 1.37, 41.85], [-0.8, 6.86, 41.65], [0.79, 4.11, 40.25], [1.53, 0.01, 39.61], [1.62, 2.79, 39.61], [3.98, 1.32, 39.61], [-0.79, 6.85, 39.01], [2.38, 1.37, 37.3], [0.06, 8.22, 36.7], [-0.04, 5.44, 36.7], [-2.39, 6.91, 36.7], [0.79, 4.11, 36.05], [2.38, 1.37, 34.61], [-0.79, 6.85, 34.47], [-3.96, 6.85, 34.33], [2.38, 1.37, 32.89], [3.11, 2.75, 32.24], [3.2, 0.04, 32.24], [0.81, 1.32, 32.24], [5.54, 1.37, 31.64], [-0.79, 6.85, 29.93], [-3.11, 8.22, 29.33], [1.55, 2.7, 29.33], [3.94, 1.42, 29.33], [2.37, 1.37, 28.68], [-1.1, 6.87, 27.16], [5.53, 1.38, 27.11], [2.38, 1.37, 26.98], [-0.83, 6.86, 25.46], [0.03, 8.21, 25.02], [0.02, 5.5, 25.04], [-2.28, 6.85, 24.39], [2.37, 1.37, 24.31], [5.54, 1.37, 44.53], [7.94, 0.0, 44.01], [7.9, 2.72, 44.01], [0.78, 1.39, 44.01], [-0.79, 1.37, 43.37], [0.79, 4.11, 41.97], [-2.37, 4.11, 41.85], [8.7, 1.38, 41.65], [-3.96, 6.85, 40.25], [6.27, 2.75, 39.61], [-3.13, 5.53, 39.61], [-0.77, 4.06, 39.61], [-0.79, 1.37, 39.01], [-2.37, 4.11, 37.3], [0.06, 2.73, 36.7], [4.71, 8.18, 36.7], [7.1, 1.42, 36.7], [-3.96, 6.85, 36.05], [-2.37, 4.11, 34.61], [-0.79, 1.37, 34.47], [5.54, 1.37, 34.33], [-2.37, 4.11, 32.89], [-1.64, 5.49, 32.24], [-1.55, 2.79, 32.24], [5.56, 4.06, 32.24], [0.79, 4.11, 31.64], [-0.79, 1.37, 29.93], [6.39, 2.73, 29.33], [6.3, 5.44, 29.33], [-0.81, 4.17, 29.33], [-2.37, 4.11, 28.68], [-0.62, 1.63, 27.16], [0.79, 4.1, 27.11], [-2.37, 4.11, 26.98], [-0.77, 1.41, 25.46], [-0.05, 2.66, 24.39], [4.72, 8.21, 25.02], [7.13, 1.34, 25.05], [7.12, 4.11, 24.34]], "largest_force_eV_per_A": 0.059}, "notes_on_the_results": {"warnings": ["In the slab of Ba₃V₂O₈, the elements' potentials have shifted from the bulk's by amounts that differ by 0.33 eV, and their mean places its edges.", "The joined cell has rearranged, moving an atom of Al in Al₂O₃ by 1.6 Å, and another search could end elsewhere."]}, "run_times": ["structure search with the learned potential PET-MAD and D3 (277 atoms): 832 s on 16 vCPUs (AMD EPYC).", "r²SCAN+rVV10 potentials and edges of a bulk crystal in our DFT code, 2 runs (10 to 13 atoms): 6 to 8 s each on 16 vCPUs (AMD EPYC).", "HSE06 band edges of a bulk crystal in our DFT code, 2 runs (10 to 13 atoms): 20 to 21 s each on 16 vCPUs (AMD EPYC, Intel Xeon).", "r²SCAN+rVV10 relaxation of a slab in our DFT code, 3 runs (117 to 277 atoms): 60 to 645 s each on 16 vCPUs (AMD EPYC).", "r²SCAN+rVV10 single point of a slab in our DFT code (277 atoms): 299 s on 60 vCPUs (AMD EPYC).", "r²SCAN+rVV10 single point of a slab in our DFT code, 2 runs (117 to 160 atoms): 109 to 131 s each on 16 vCPUs (AMD EPYC)."]}